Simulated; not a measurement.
{"series": "Adsorption of the hydrogen halides on fluorinated β-Ga₂O₃(010), with 2.9 terminal F and 8.7 bridging F per nm²", "what_changes": "the halogen", "about": "These values are gathered from the members' own records, and the series may have further members that aren't given here. A pair of members is compared in the methods that have both. The methods disagree on it if two put it in opposite orders, each by more than any stated margin, and it's otherwise too close to tell if one is within that margin. Signs are counted likewise. A percentage is null where the mean size is within the margin. Agreement between methods doesn't show that they're right.", "quantities": [{"quantity": "adsorption energy, in eV", "methods_and_checks": ["Plane-wave PAW DFT, with one adsorbate in a periodic slab's cell. A learned potential proposed the poses, r²SCAN+rVV10 relaxed the best, and the other functionals took its lowest structure, which they relaxed again on metals and left as it was elsewhere, so another form may be lower in them. Each value is for the lowest structure found in which the adsorbate stays whole, counted from the clean slab and the free adsorbate, and is negative for binding. A member that reacted in every start, or in effect in its lowest structure, is missing. Reactions weren't searched for and no barrier was calculated, so a member with no remark on a lower product may be only metastable too. Members can also differ in their cell, as each one's coverage shows, and unlike surfaces in their slab's thickness and in how fully they're ended."], "members": [{"member": "HF", "note": "0.7 per nm²; F bonded to the surface's Ga at 1.95 Å, hydrogen-bonded; counted from a metastable form of the clean slab; its class is unchecked against measurements", "r²SCAN+rVV10": -1.37, "rev-vdW-DF2": -1.13, "RPBE-D3": -0.88, "HSE06-D3": -1.18, "ωB97M-V": -1.22}, {"member": "HCl", "note": "0.7 per nm²; Cl bonded to the surface's Ga at 2.32 Å, hydrogen-bonded, with 1 Cl–H bond much stretched; counted from a metastable form of the clean slab; its class is unchecked against measurements; its own record has a doubt", "r²SCAN+rVV10": -1.05, "rev-vdW-DF2": -0.88, "RPBE-D3": -0.67, "HSE06-D3": -0.96, "ωB97M-V": -0.87}, {"member": "HBr", "note": "0.7 per nm²; Br bonded to the surface's Ga at 2.74 Å, hydrogen-bonded; counted from a metastable form of the clean slab; the search also met a lower product of a reaction, at -1.66 eV in r²SCAN+rVV10; its class is unchecked against measurements", "r²SCAN+rVV10": -0.74, "rev-vdW-DF2": -0.61, "RPBE-D3": -0.5, "HSE06-D3": -0.67, "ωB97M-V": -0.66}], "agreement": {"margin": 0.05, "all methods": {"on_each_member's_sign": {"agree": 3, "disagree": 0}, "on_each_pair's_order": {"agree": 3, "disagree": 0}}, "rev-vdW-DF2 against r²SCAN+rVV10": {"on_each_member's_sign": {"agree": 3, "disagree": 0}, "on_each_pair's_order": {"agree": 3, "disagree": 0}, "mean_difference": 0.18, "mean_absolute_difference_as_percent_of_the_mean_size": 17.1, "mean_absolute_difference_in_changes_between_members_as_percent_of_their_mean_size": 17.5}, "RPBE-D3 against r²SCAN+rVV10": {"on_each_member's_sign": {"agree": 3, "disagree": 0}, "on_each_pair's_order": {"agree": 3, "disagree": 0}, "mean_difference": 0.37, "mean_absolute_difference_as_percent_of_the_mean_size": 35.1, "mean_absolute_difference_in_changes_between_members_as_percent_of_their_mean_size": 39.7}, "HSE06-D3 against r²SCAN+rVV10": {"on_each_member's_sign": {"agree": 3, "disagree": 0}, "on_each_pair's_order": {"agree": 3, "disagree": 0}, "mean_difference": 0.117, "mean_absolute_difference_as_percent_of_the_mean_size": 11.1, "mean_absolute_difference_in_changes_between_members_as_percent_of_their_mean_size": 19.0}, "ωB97M-V against r²SCAN+rVV10": {"on_each_member's_sign": {"agree": 3, "disagree": 0}, "on_each_pair's_order": {"agree": 3, "disagree": 0}, "mean_difference": 0.137, "mean_absolute_difference_as_percent_of_the_mean_size": 13.0, "mean_absolute_difference_in_changes_between_members_as_percent_of_their_mean_size": 15.9}}}]}